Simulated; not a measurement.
{"material": "Pnma Sb₂Se₃(100) on Ia-3 La₂O₃(110)", "family": "junctions of semiconductors and insulators", "design": {"substrate": "La2O3 Ia-3", "film": "Sb2Se3", "fit": 1}, "method": "One abrupt interface between two stoichiometric slabs in vacuum, at 0 K, with the film strained to the substrate. Indices are on the axes of each space group's standard setting. Each crystal was relaxed beforehand in r²SCAN+rVV10 in VASP. The learned potential PET-MAD ranked its faces and endings, and with D3 chose the arrangement, and but for magnetic metals and some other magnets set the film's thinning and inner displacements and each slab's far face, which DFT holds as they are. r²SCAN+rVV10 in our DFT code (PAW, 480 eV, dipole correction) relaxed up to 6 Å on each side of the interface, and the same atoms of each slab alone, for up to three pairs of endings. The values are those of the pair with the highest work of separation less the cost of its two cuts, which is the potential's less what the bare slabs gain in DFT. Band edges are those of the unstrained bulk crystals in HSE06, plus any spin–orbit shift from r²SCAN in VASP, lined up by the atoms' potentials in each slab's middle, and followed to the interface along any field there.", "check_against_measurements": {"summary": "The valence offsets were compared with published measurements on 103 pairs, whatever face was measured, and the conduction offsets on 40, many of them derived from measured gaps. They were 0.91 and 0.93 eV off (root mean square). Half of the valence offsets were within 0.38 eV, but 19 missed by over 1 eV, and the worst by 3.9 eV. Sorted afterwards, those with a face that is said to be made neutral by a partly filled plane, or with a warning of a field, did no better than predicting no change, and those with a gap of over 6 eV were about 1.2 eV off. The work and the dipole are unchecked. About a fifth of the library was added after this comparison: most of its magnets, ordered alloys and semimetals, every crystal of over 24 atoms, and those with Pr, Nd or a noble gas.", "properties": {"valence offset": {"bar": "missed, with a mean error in a change of 0.92 eV, against a bar of 0.35 and 1.76 for predicting no change", "least_change_taken_as_resolved": "0.95 eV"}, "conduction offset": {"bar": "missed, with a mean error in a change of 0.70 eV, against a bar of 0.35 and 1.42 for predicting no change", "least_change_taken_as_resolved": "0.95 eV"}}}, "warnings": ["Only those faces of La₂O₃ that have small cells were tried, so it may have one of lower energy.", "Nothing tests how far the two crystals would react in time, or whether this interface could be grown. Other faces, endings or oxygen contents can give very different values."], "substrate": {"formula": "La2O3", "space_group": "Ia-3", "lattice_lengths_A": [11.335, 11.335, 11.335], "face": "(110)", "cells_in_the_ending": 1, "outer_planes_before_relaxing": "LaO₃, La₃O₃ at 0.4 Å, La₃O₄ at 2.2 Å, LaO₂ at 2.5 Å", "on_the_relaxed_bare_face": "each element's outermost atom lies at a depth of 0.0 Å for O and 0.1 Å for La", "hse06_gap_eV": 4.91, "r2scan_rvv10_gap_without_spin_orbit_coupling_eV": 3.78, "spin_orbit_coupling_included": true, "bare_ionisation_energy_eV": 5.17, "bare_electron_affinity_eV": 0.26}, "film": {"formula": "Sb2Se3", "space_group": "Pnma", "lattice_lengths_A": [11.993, 3.991, 11.636], "face": "(100)", "cells_in_the_ending": 1, "outer_planes_before_relaxing": "Se, SbSe at 0.9 Å, SbSe at 2.0 Å, SbSe at 3.0 Å", "on_the_relaxed_bare_face": "each element's outermost atom lies at a depth of 0.0 Å for Se and 0.9 Å for Sb", "note": "The lattice lengths are the unstrained crystal's, and the bare levels the strained film's.", "hse06_gap_eV": 1.34, "r2scan_rvv10_gap_without_spin_orbit_coupling_eV": 1.12, "spin_orbit_coupling_included": true, "bare_ionisation_energy_eV": 5.49, "bare_electron_affinity_eV": 4.14}, "fit": "4 cells of Sb₂Se₃(100) on 2 of La₂O₃(110), with [001] along [001], in 181.7 Å² and 360 atoms; the film is strained by +0.4% and −2.6% in the plane and +1.5% along its normal", "values": {"valence_offset_eV": 1.61, "conduction_offset_eV": -1.96, "work_of_separation_J_per_m2": 0.61, "shortest_distance_across_A": 1.99, "interface_dipole_eV": 1.92, "alignment": "straddling (type I), with the lower conduction edge in Sb₂Se₃ and the higher valence edge in Sb₂Se₃"}, "standard_errors": {"work_of_separation_J_per_m2": 0.03, "valence_offset_eV": 0.17, "conduction_offset_eV": 0.17, "interface_dipole_eV": 0.1, "shortest_distance_across_A": 0.01}, "definitions": {"valence_offset_eV": "The film's valence edge less the substrate's.", "conduction_offset_eV": "The film's conduction edge less the substrate's.", "work_of_separation_J_per_m2": "The energy to part the interface into two relaxed slabs, with the film still strained.", "shortest_distance_across_A": "The shortest distance between an atom of the substrate and one of the film.", "interface_dipole_eV": "How far joining raises the film's levels against the substrate's, from where a common vacuum level puts them.", "standard_errors": "Rough allowances for tied endings, a field in a slab, charge in r²SCAN's bands or a semimetal's gap on the k-mesh. They aren't statistical, and leave out the method's own error."}, "search": ["the learned potential PET-MAD, with D3's dispersion, relaxed 32 placings of 2 pairs of endings, and has a work of separation of 0.65 J/m² for this one", "La₂O₃ ends, before relaxing and in one cell of its face, in LaO₃, La₃O₃ at 0.4 Å, La₃O₄ at 2.2 Å, LaO₂ at 2.5 Å", "Sb₂Se₃ ends, before relaxing and in one cell of its face, in Se, SbSe at 0.9 Å, SbSe at 2.0 Å, SbSe at 3.0 Å"], "other_endings": ["in the same DFT with La₂O₃ ending in La₃O₄, LaO₂ at 0.4 Å, LaO₃ at 2.0 Å, La₃O₃ at 2.4 Å, which ranks 0.05 J/m² behind: valence offset +1.27 eV, conduction offset −2.30 eV, dipole +1.71 eV and work of separation 0.55 J/m², with a bare ionisation energy of 5.04 eV for La₂O₃ and Sb–O nearest across (its joined cell's furthest atom, of O, moved 0.69 Å)", "another pair of endings ties with the first, in this ranking or in the potential's alone, so its values could have come first"], "bonding": "shortest distance across 1.99 Å (Sb–O, the film's atom first); contacts within 1.17 times their covalent radii and 0.7 Å of both atoms' shortest: Sb–O 1.7 per nm² at 1.99–2.04 Å, Se–La 7.2 per nm² at 3.16–3.73 Å, Sb–La 1.1 per nm² at 3.90–3.94 Å", "structure": {"cell_A": [[6.544, 9.255, 0.0], [-13.088, 9.255, 0.0], [0.0, 0.0, 57.6]], "symbols": "La O O O La La O O O La O La O O La La O O La O La O O O La La O O O La O La O O La La O O La O La O O O La La O O O La O La O O La La O O La O La O O O La La O O O La O La O O La La O O La O La O O O La La O O O La O La O O La La O O La O La O O O La La O O O La O La O O La La O O La O La O O O La La O O O La O La O O La La O O La O La O O O La La O O O La O La O O La La O O La O La O O O La La O O O La O La O O La La O O La O La O O O La La O O O La O La O O La La O O La O Se Sb Se Se Sb Sb Se Se Sb Se Se Sb Se Se Sb Sb Se Se Sb Se Se Sb Se Se Sb Sb Se Se Sb Se Se Sb Se Se Sb Sb Se Se Sb Se Se Sb Se Se Sb Sb Se Se Sb Se Se Sb Se Se Sb Sb Se Se Sb Se Se Sb Se Se Sb Sb Se Se Sb Se Se Sb Se Se Sb Sb Se Se Sb Se Se Sb Se Se Sb Sb Se Se Sb Se Se Sb Se Se Sb Sb Se Se Sb Se Se Sb Se Se Sb Sb Se Se Sb Se Se Sb Se Se Sb Sb Se Se Sb Se Se Sb Se Se Sb Sb Se Se Sb Se Se Sb Se Se Sb Sb Se Se Sb Se Se Sb Se Se Sb Sb Se Se Sb Se Se Sb Se Se Sb Sb Se Se Sb Se", "substrate_atoms": 200, "positions_from_the_learned_potential_A": [[1.87, 5.61, 7.01], [5.87, 8.56, 7.11], [-7.52, 10.19, 7.06], [-8.88, 14.8, 7.19], [-8.38, 12.46, 7.25], [-1.84, 7.83, 7.22], [-6.15, 12.77, 7.51], [2.18, 3.46, 7.41], [-0.43, 5.98, 7.3], [-5.23, 10.53, 7.41], [-0.83, 9.18, 8.73], [4.75, 7.07, 8.81], [2.24, 6.88, 8.89], [-0.58, 2.4, 9.04], [-1.57, 4.6, 9.03], [-8.21, 9.25, 9.08], [-5.93, 16.08, 9.13], [-8.82, 11.6, 9.36], [-11.32, 11.45, 9.34], [-5.81, 9.37, 9.38], [-1.45, 7.96, 10.92], [-5.98, 12.73, 10.96], [-8.75, 15.23, 10.94], [-0.54, 5.66, 11.07], [1.82, 6.04, 11.12], [-4.75, 10.68, 11.12], [2.22, 3.69, 11.19], [0.87, 8.36, 11.26], [-12.2, 10.14, 11.27], [-8.35, 12.87, 11.33], [4.17, 9.25, 12.8], [-5.09, 14.01, 12.87], [-2.49, 7.17, 12.89], [-9.03, 11.27, 13.01], [4.91, 6.94, 13.1], [1.64, 2.31, 13.1], [-0.78, 2.61, 13.19], [2.49, 6.72, 13.31], [1.82, 9.12, 13.33], [-7.44, 13.89, 13.4], [-4.72, 10.28, 14.88], [2.38, 3.73, 14.95], [-0.9, 5.52, 14.96], [-12.05, 10.21, 15.04], [-1.82, 7.83, 15.11], [-8.37, 12.46, 15.11], [0.55, 8.24, 15.17], [5.5, 7.94, 15.25], [-7.1, 10.42, 15.26], [1.45, 5.92, 15.33], [-7.33, 13.81, 16.81], [1.45, 2.45, 16.88], [-4.31, 11.53, 16.9], [2.72, 7.07, 17.02], [-8.18, 9.25, 17.11], [-1.64, 4.63, 17.11], [-9.26, 11.44, 17.2], [-2.23, 6.98, 17.32], [-7.99, 16.06, 17.34], [0.78, 4.7, 17.41], [-7.99, 12.59, 18.88], [0.55, 8.09, 18.96], [-12.05, 10.57, 18.97], [-7.1, 10.27, 19.05], [-4.72, 10.68, 19.11], [1.82, 6.05, 19.11], [5.5, 8.3, 19.18], [-5.65, 12.99, 19.26], [-8.92, 14.78, 19.27], [-1.82, 8.23, 19.34], [0.84, 4.59, 20.75], [-8.39, 9.37, 20.91], [-9.11, 11.74, 20.79], [-5.77, 15.92, 21.06], [-11.48, 11.52, 21.15], [4.92, 7.01, 21.12], [2.5, 7.27, 21.14], [-4.0, 11.39, 21.27], [-1.46, 4.48, 21.34], [-10.76, 9.22, 21.37], [1.83, 5.66, 22.81], [5.58, 8.34, 23.1], [-7.38, 10.26, 22.86], [-8.77, 14.91, 22.96], [-8.28, 12.54, 22.98], [-1.89, 7.82, 23.12], [-5.89, 12.95, 23.19], [2.34, 3.38, 23.13], [-0.53, 5.81, 23.23], [-5.02, 10.58, 23.34], [-0.85, 9.36, 24.61], [4.69, 6.98, 24.83], [2.26, 6.95, 24.69], [-0.27, 2.7, 24.56], [-4.87, 13.89, 25.02], [-8.09, 9.45, 25.03], [-6.17, 15.72, 24.98], [-8.73, 11.8, 25.03], [-11.08, 11.57, 25.16], [-5.75, 9.42, 25.15], [-1.4, 14.86, 7.01], [-3.95, 8.56, 7.11], [2.3, 10.19, 7.06], [-5.61, 5.54, 7.19], [1.44, 12.46, 7.25], [-5.11, 17.09, 7.22], [-2.88, 3.51, 7.51], [-1.09, 12.71, 7.41], [-3.7, 15.23, 7.3], [4.59, 10.53, 7.41], [-10.64, 9.18, 8.73], [-5.07, 7.07, 8.81], [-7.58, 6.88, 8.89], [-3.85, 11.66, 9.04], [-4.84, 13.86, 9.03], [1.6, 9.25, 9.08], [-2.66, 6.83, 9.13], [1.0, 11.6, 9.36], [-1.5, 11.45, 9.34], [4.0, 9.37, 9.38], [-4.72, 17.21, 10.92], [-2.71, 3.47, 10.96], [-5.48, 5.98, 10.94], [-3.82, 14.91, 11.07], [-7.99, 6.04, 11.12], [-1.47, 1.43, 11.12], [-1.05, 12.94, 11.19], [-8.95, 8.36, 11.26], [-2.39, 10.14, 11.27], [-5.08, 3.62, 11.33], [-5.65, 9.25, 12.8], [-1.82, 4.76, 12.87], [-5.76, 16.42, 12.89], [0.78, 11.27, 13.01], [-4.91, 6.94, 13.1], [-1.64, 11.57, 13.1], [-4.06, 11.86, 13.19], [-7.33, 6.72, 13.31], [-7.99, 9.12, 13.33], [-4.17, 4.64, 13.4], [-1.45, 1.02, 14.88], [-0.9, 12.98, 14.95], [-4.17, 14.77, 14.96], [-2.23, 10.21, 15.04], [-5.09, 17.09, 15.11], [1.45, 12.46, 15.11], [-9.27, 8.24, 15.17], [-4.31, 7.94, 15.25], [2.72, 10.42, 15.26], [-8.37, 5.92, 15.33], [-4.06, 4.56, 16.81], [-1.82, 11.7, 16.88], [-1.04, 2.27, 16.9], [-7.1, 7.07, 17.02], [1.64, 9.25, 17.11], [-4.91, 13.88, 17.11], [0.55, 11.44, 17.2], [-5.5, 16.24, 17.32], [-4.72, 6.81, 17.34], [-2.49, 13.95, 17.41], [-4.72, 3.34, 18.88], [-9.27, 8.09, 18.96], [-2.23, 10.57, 18.97], [2.72, 10.27, 19.05], [-1.45, 1.42, 19.11], [-7.99, 6.05, 19.11], [-4.31, 8.3, 19.18], [-2.38, 3.73, 19.26], [-5.65, 5.53, 19.27], [-11.64, 8.23, 19.34], [-2.35, 13.88, 20.81], [1.45, 9.4, 20.9], [0.84, 11.83, 20.94], [-2.48, 6.61, 20.99], [-1.61, 11.57, 21.12], [-4.92, 6.93, 21.11], [-7.33, 7.22, 21.14], [-0.87, 2.02, 21.34], [-4.68, 13.8, 21.31], [-0.88, 9.27, 21.36], [-7.96, 5.7, 22.92], [-4.21, 8.37, 22.89], [2.32, 10.11, 23.06], [-5.52, 5.55, 22.99], [1.48, 12.5, 23.19], [-5.08, 17.12, 23.26], [-2.7, 3.62, 23.26], [-0.96, 12.49, 23.32], [-3.82, 15.03, 23.32], [-1.74, 1.35, 23.5], [-10.51, 9.53, 24.41], [-5.15, 7.22, 24.85], [-7.49, 7.29, 24.42], [-3.63, 11.91, 24.81], [-1.53, 4.72, 25.02], [1.49, 9.07, 24.94], [-2.89, 6.51, 24.78], [1.05, 11.47, 25.41], [-1.51, 11.41, 25.25], [3.9, 9.24, 25.51], [1.88, 6.02, 50.59], [-0.72, 5.83, 49.68], [1.99, 9.65, 49.73], [-0.26, 3.0, 48.5], [2.91, 7.48, 48.48], [-3.14, 2.41, 47.56], [-0.13, 6.64, 47.31], [4.21, 9.33, 46.42], [0.4, 3.94, 46.18], [-2.28, 3.62, 45.35], [2.63, 7.09, 44.37], [2.02, 9.7, 43.59], [-0.67, 5.9, 43.37], [4.76, 10.1, 42.44], [1.74, 5.83, 42.16], [-2.12, 3.85, 41.47], [1.41, 8.84, 41.2], [0.29, 3.79, 40.27], [4.15, 9.24, 40.05], [-3.01, 2.6, 39.27], [1.9, 6.07, 38.28], [-0.75, 5.76, 37.5], [1.93, 9.57, 37.29], [-0.23, 3.06, 36.35], [2.79, 7.32, 36.08], [-3.16, 2.37, 35.38], [-0.15, 6.62, 35.12], [4.24, 9.37, 34.18], [0.38, 3.92, 33.97], [-2.28, 3.62, 33.18], [2.78, 7.16, 32.18], [2.26, 9.96, 31.23], [-0.53, 6.07, 31.21], [4.86, 10.2, 30.4], [1.98, 6.08, 29.96], [-1.75, 4.29, 29.5], [1.41, 8.77, 28.95], [0.41, 4.06, 27.94], [4.27, 9.46, 27.52], [-2.81, 2.78, 27.2], [-1.39, 8.33, 50.59], [-3.99, 8.14, 49.68], [-1.28, 11.96, 49.73], [-3.53, 5.31, 48.5], [-0.36, 9.79, 48.48], [-6.41, 4.72, 47.56], [-3.41, 8.96, 47.31], [0.94, 11.64, 46.42], [-2.87, 6.25, 46.18], [-5.55, 5.93, 45.35], [-0.64, 9.4, 44.37], [-1.26, 12.01, 43.59], [-3.94, 8.21, 43.37], [1.49, 12.41, 42.44], [-1.53, 8.15, 42.16], [-5.39, 6.16, 41.47], [-1.86, 11.16, 41.2], [-2.98, 6.1, 40.27], [0.88, 11.55, 40.05], [-6.28, 4.92, 39.27], [-1.37, 8.38, 38.28], [-4.03, 8.08, 37.5], [-1.34, 11.88, 37.29], [-3.5, 5.37, 36.35], [-0.48, 9.64, 36.08], [-6.44, 4.68, 35.38], [-3.42, 8.94, 35.12], [0.97, 11.68, 34.18], [-2.89, 6.24, 33.97], [-5.55, 5.93, 33.18], [-0.57, 9.53, 32.17], [-0.9, 12.09, 31.32], [-3.94, 8.25, 31.12], [1.61, 12.48, 30.34], [-1.31, 8.37, 29.96], [-5.16, 6.42, 29.38], [-1.86, 11.16, 29.0], [-2.8, 6.2, 28.02], [1.14, 11.79, 27.46], [-6.29, 4.93, 26.94], [-4.66, 10.65, 50.59], [-7.26, 10.45, 49.68], [-4.55, 14.28, 49.73], [-6.8, 7.63, 48.5], [-3.63, 12.11, 48.48], [-9.68, 7.03, 47.56], [-6.68, 11.27, 47.31], [-2.33, 13.95, 46.42], [-6.15, 8.56, 46.18], [-8.82, 8.24, 45.35], [-3.91, 11.71, 44.37], [-4.53, 14.33, 43.59], [-7.21, 10.53, 43.37], [-1.78, 14.72, 42.44], [-4.81, 10.46, 42.16], [-8.67, 8.48, 41.47], [-5.14, 13.47, 41.2], [-6.25, 8.41, 40.27], [-2.39, 13.87, 40.05], [-9.55, 7.23, 39.27], [-4.64, 10.7, 38.28], [-7.3, 10.39, 37.5], [-4.62, 14.2, 37.29], [-6.77, 7.69, 36.35], [-3.75, 11.95, 36.08], [-9.71, 6.99, 35.38], [-6.69, 11.25, 35.12], [-2.3, 14.0, 34.18], [-6.16, 8.55, 33.97], [-8.82, 8.24, 33.18], [-3.93, 11.71, 32.21], [-4.57, 14.21, 31.59], [-7.26, 10.39, 31.07], [-1.63, 14.88, 30.27], [-4.7, 10.56, 29.98], [-8.49, 8.59, 29.31], [-5.04, 13.54, 29.03], [-6.1, 8.43, 27.97], [-2.39, 13.92, 28.04], [-9.63, 7.09, 26.91], [-7.94, 12.96, 50.59], [-10.53, 12.77, 49.68], [-7.82, 16.59, 49.73], [-10.07, 9.94, 48.5], [-6.91, 14.42, 48.48], [-12.95, 9.35, 47.56], [-9.95, 13.58, 47.31], [-5.61, 16.27, 46.42], [-9.42, 10.88, 46.18], [-12.09, 10.56, 45.35], [-7.18, 14.03, 44.37], [-7.8, 16.64, 43.59], [-10.48, 12.84, 43.37], [-5.05, 17.04, 42.44], [-8.08, 12.77, 42.16], [-11.94, 10.79, 41.47], [-8.41, 15.78, 41.2], [-9.52, 10.73, 40.27], [-5.66, 16.18, 40.05], [-12.82, 9.54, 39.27], [-7.92, 13.01, 38.28], [-10.57, 12.7, 37.5], [-7.89, 16.51, 37.29], [-10.04, 10.0, 36.35], [-7.02, 14.26, 36.08], [-12.98, 9.31, 35.38], [-9.97, 13.56, 35.12], [-5.58, 16.31, 34.18], [-9.44, 10.86, 33.97], [-12.09, 10.56, 33.18], [-7.15, 13.96, 32.23], [5.32, 7.67, 31.31], [-10.42, 12.78, 31.1], [-4.89, 17.32, 30.26], [-8.02, 12.85, 30.02], [-11.75, 10.95, 29.29], [-8.39, 15.74, 29.0], [-9.45, 10.81, 27.98], [-5.54, 16.31, 27.98], [-12.79, 9.53, 26.96]], "relaxed_positions_A": [[1.87, 5.61, 7.01], [5.87, 8.56, 7.11], [-7.52, 10.19, 7.06], [-8.88, 14.8, 7.19], [-8.38, 12.46, 7.25], [-1.84, 7.83, 7.22], [-6.15, 12.77, 7.51], [2.18, 3.46, 7.41], [-0.43, 5.98, 7.3], [-5.23, 10.53, 7.41], [-0.83, 9.18, 8.73], [4.75, 7.07, 8.81], [2.24, 6.88, 8.89], [-0.58, 2.4, 9.04], [-1.57, 4.6, 9.03], [-8.21, 9.25, 9.08], [-5.93, 16.08, 9.13], [-8.82, 11.6, 9.36], [-11.32, 11.45, 9.34], [-5.81, 9.37, 9.38], [-1.45, 7.96, 10.92], [-5.98, 12.73, 10.96], [-8.75, 15.23, 10.94], [-0.54, 5.66, 11.07], [1.82, 6.04, 11.12], [-4.75, 10.68, 11.12], [2.22, 3.69, 11.19], [0.87, 8.36, 11.26], [-12.2, 10.14, 11.27], [-8.35, 12.87, 11.33], [4.17, 9.25, 12.8], [-5.09, 14.01, 12.87], [-2.49, 7.17, 12.89], [-9.03, 11.27, 13.01], [4.91, 6.94, 13.1], [1.64, 2.31, 13.1], [-0.78, 2.61, 13.19], [2.49, 6.72, 13.31], [1.82, 9.12, 13.33], [-7.44, 13.89, 13.4], [-4.72, 10.28, 14.88], [2.38, 3.73, 14.95], [-0.9, 5.52, 14.96], [-12.05, 10.21, 15.04], [-1.82, 7.83, 15.11], [-8.37, 12.46, 15.11], [0.55, 8.24, 15.17], [5.5, 7.94, 15.25], [-7.1, 10.42, 15.26], [1.45, 5.92, 15.33], [-7.33, 13.81, 16.81], [1.45, 2.45, 16.88], [-4.31, 11.53, 16.9], [2.72, 7.07, 17.02], [-8.18, 9.25, 17.11], [-1.64, 4.63, 17.11], [-9.26, 11.44, 17.2], [-2.23, 6.98, 17.32], [-7.99, 16.06, 17.34], [0.78, 4.7, 17.41], [-7.99, 12.59, 18.88], [0.55, 8.09, 18.96], [-12.05, 10.57, 18.97], [-7.1, 10.27, 19.05], [-4.72, 10.68, 19.11], [1.82, 6.05, 19.11], [5.5, 8.3, 19.18], [-5.65, 12.99, 19.26], [-8.92, 14.78, 19.27], [-1.82, 8.23, 19.34], [0.83, 4.59, 20.78], [-8.36, 9.38, 20.89], [-9.11, 11.74, 20.81], [-5.77, 15.95, 21.08], [-11.48, 11.54, 21.14], [4.92, 7.0, 21.12], [2.51, 7.27, 21.18], [-4.02, 11.4, 21.3], [-1.48, 4.46, 21.36], [-10.75, 9.21, 21.39], [1.82, 5.65, 22.83], [5.67, 8.27, 23.24], [-7.4, 10.25, 22.88], [-8.74, 14.91, 23.02], [-8.32, 12.51, 23.0], [-1.92, 7.82, 23.12], [-5.91, 12.97, 23.25], [2.33, 3.39, 23.15], [-0.52, 5.85, 23.26], [-5.07, 10.57, 23.36], [-0.88, 9.35, 24.66], [4.63, 6.94, 24.89], [2.32, 6.91, 24.74], [-0.28, 2.71, 24.58], [-4.83, 13.82, 25.04], [-8.11, 9.44, 25.07], [-6.39, 15.42, 26.07], [-8.76, 11.8, 25.07], [-11.11, 11.6, 25.22], [-5.81, 9.44, 25.18], [-1.4, 14.86, 7.01], [-3.95, 8.56, 7.11], [2.3, 10.19, 7.06], [-5.61, 5.54, 7.19], [1.44, 12.46, 7.25], [-5.11, 17.09, 7.22], [-2.88, 3.51, 7.51], [-1.09, 12.71, 7.41], [-3.7, 15.23, 7.3], [4.59, 10.53, 7.41], [-10.64, 9.18, 8.73], [-5.07, 7.07, 8.81], [-7.58, 6.88, 8.89], [-3.85, 11.66, 9.04], [-4.84, 13.86, 9.03], [1.6, 9.25, 9.08], [-2.66, 6.83, 9.13], [1.0, 11.6, 9.36], [-1.5, 11.45, 9.34], [4.0, 9.37, 9.38], [-4.72, 17.21, 10.92], [-2.71, 3.47, 10.96], [-5.48, 5.98, 10.94], [-3.82, 14.91, 11.07], [-7.99, 6.04, 11.12], [-1.47, 1.43, 11.12], [-1.05, 12.94, 11.19], [-8.95, 8.36, 11.26], [-2.39, 10.14, 11.27], [-5.08, 3.62, 11.33], [-5.65, 9.25, 12.8], [-1.82, 4.76, 12.87], [-5.76, 16.42, 12.89], [0.78, 11.27, 13.01], [-4.91, 6.94, 13.1], [-1.64, 11.57, 13.1], [-4.06, 11.86, 13.19], [-7.33, 6.72, 13.31], [-7.99, 9.12, 13.33], [-4.17, 4.64, 13.4], [-1.45, 1.02, 14.88], [-0.9, 12.98, 14.95], [-4.17, 14.77, 14.96], [-2.23, 10.21, 15.04], [-5.09, 17.09, 15.11], [1.45, 12.46, 15.11], [-9.27, 8.24, 15.17], [-4.31, 7.94, 15.25], [2.72, 10.42, 15.26], [-8.37, 5.92, 15.33], [-4.06, 4.56, 16.81], [-1.82, 11.7, 16.88], [-1.04, 2.27, 16.9], [-7.1, 7.07, 17.02], [1.64, 9.25, 17.11], [-4.91, 13.88, 17.11], [0.55, 11.44, 17.2], [-5.5, 16.24, 17.32], [-4.72, 6.81, 17.34], [-2.49, 13.95, 17.41], [-4.72, 3.34, 18.88], [-9.27, 8.09, 18.96], [-2.23, 10.57, 18.97], [2.72, 10.27, 19.05], [-1.45, 1.42, 19.11], [-7.99, 6.05, 19.11], [-4.31, 8.3, 19.18], [-2.38, 3.73, 19.26], [-5.65, 5.53, 19.27], [-11.64, 8.23, 19.34], [-2.38, 13.88, 20.85], [1.45, 9.41, 20.89], [0.84, 11.83, 20.99], [-2.49, 6.61, 21.01], [-1.62, 11.57, 21.14], [-4.93, 6.92, 21.12], [-7.34, 7.22, 21.16], [-0.87, 1.98, 21.38], [-4.7, 13.79, 21.32], [-0.89, 9.28, 21.38], [-7.97, 5.69, 22.94], [-4.23, 8.38, 22.92], [2.31, 10.08, 23.11], [-5.55, 5.53, 23.01], [1.46, 12.49, 23.23], [-5.01, 17.22, 23.16], [-2.72, 3.59, 23.28], [-0.99, 12.48, 23.4], [-3.9, 15.09, 23.38], [-1.75, 1.34, 23.52], [-10.55, 9.56, 24.43], [-5.17, 7.22, 24.88], [-7.52, 7.27, 24.47], [-3.68, 11.89, 24.91], [-1.53, 4.74, 25.04], [1.45, 9.02, 24.95], [-2.92, 6.49, 24.78], [1.02, 11.38, 25.54], [-1.52, 11.38, 25.32], [3.85, 9.18, 25.58], [1.87, 6.0, 50.71], [-0.73, 5.81, 49.8], [1.98, 9.64, 49.85], [-0.26, 2.98, 48.63], [2.9, 7.46, 48.6], [-3.15, 2.39, 47.68], [-0.14, 6.63, 47.43], [4.2, 9.31, 46.55], [0.39, 3.92, 46.3], [-2.28, 3.6, 45.47], [2.62, 7.07, 44.49], [2.01, 9.68, 43.71], [-0.68, 5.88, 43.49], [4.76, 10.08, 42.56], [1.73, 5.82, 42.29], [-2.13, 3.83, 41.6], [1.4, 8.83, 41.32], [0.28, 3.77, 40.39], [4.15, 9.22, 40.18], [-3.02, 2.59, 39.39], [1.89, 6.05, 38.41], [-0.76, 5.75, 37.63], [1.92, 9.56, 37.41], [-0.24, 3.04, 36.47], [2.78, 7.31, 36.2], [-3.17, 2.35, 35.51], [-0.16, 6.61, 35.24], [4.23, 9.35, 34.31], [0.37, 3.91, 34.09], [-2.28, 3.6, 33.3], [2.91, 7.02, 32.28], [2.3, 9.91, 31.29], [-0.52, 6.03, 31.33], [4.87, 10.07, 30.5], [1.93, 6.04, 30.0], [-1.49, 4.29, 29.35], [1.39, 8.66, 29.06], [0.51, 4.52, 27.71], [4.27, 9.43, 27.54], [-2.73, 2.77, 27.19], [-1.4, 8.32, 50.71], [-4.0, 8.12, 49.8], [-1.29, 11.95, 49.85], [-3.54, 5.3, 48.63], [-0.37, 9.78, 48.6], [-6.42, 4.7, 47.68], [-3.41, 8.94, 47.43], [0.93, 11.62, 46.55], [-2.88, 6.23, 46.3], [-5.56, 5.91, 45.47], [-0.65, 9.38, 44.49], [-1.26, 12.0, 43.71], [-3.95, 8.2, 43.49], [1.48, 12.39, 42.56], [-1.54, 8.13, 42.29], [-5.4, 6.15, 41.6], [-1.87, 11.14, 41.32], [-2.99, 6.08, 40.39], [0.87, 11.54, 40.18], [-6.29, 4.9, 39.39], [-1.38, 8.37, 38.41], [-4.04, 8.06, 37.63], [-1.35, 11.87, 37.41], [-3.51, 5.36, 36.47], [-0.49, 9.62, 36.2], [-6.44, 4.67, 35.51], [-3.43, 8.92, 35.24], [0.96, 11.67, 34.31], [-2.9, 6.22, 34.09], [-5.56, 5.91, 33.3], [-0.58, 9.52, 32.3], [-0.89, 12.02, 31.35], [-3.92, 8.2, 31.27], [1.68, 12.39, 30.49], [-1.32, 8.32, 30.1], [-5.08, 6.41, 29.43], [-1.82, 11.11, 29.03], [-2.75, 6.2, 28.11], [1.2, 11.76, 27.54], [-6.24, 4.9, 27.03], [-4.67, 10.63, 50.71], [-7.27, 10.44, 49.8], [-4.56, 14.26, 49.85], [-6.81, 7.61, 48.63], [-3.64, 12.09, 48.6], [-9.69, 7.02, 47.68], [-6.69, 11.26, 47.43], [-2.34, 13.94, 46.55], [-6.16, 8.55, 46.3], [-8.83, 8.23, 45.47], [-3.92, 11.7, 44.49], [-4.54, 14.31, 43.71], [-7.22, 10.51, 43.49], [-1.79, 14.71, 42.56], [-4.81, 10.44, 42.29], [-8.67, 8.46, 41.6], [-5.14, 13.46, 41.32], [-6.26, 8.4, 40.39], [-2.4, 13.85, 40.18], [-9.56, 7.22, 39.39], [-4.65, 10.68, 38.41], [-7.31, 10.37, 37.63], [-4.63, 14.18, 37.41], [-6.78, 7.67, 36.47], [-3.76, 11.93, 36.2], [-9.72, 6.98, 35.51], [-6.7, 11.24, 35.24], [-2.31, 13.98, 34.31], [-6.17, 8.53, 34.09], [-8.83, 8.23, 33.3], [-3.94, 11.65, 32.25], [-4.63, 14.06, 31.54], [-7.27, 10.25, 31.09], [-1.7, 14.94, 30.35], [-4.73, 10.4, 29.99], [-8.63, 8.58, 29.27], [-5.09, 13.41, 29.01], [-5.76, 8.36, 27.93], [-2.38, 13.96, 28.11], [-9.74, 7.0, 26.83], [-7.94, 12.95, 50.71], [-10.54, 12.75, 49.8], [-7.83, 16.58, 49.85], [-10.08, 9.93, 48.63], [-6.91, 14.4, 48.6], [-12.96, 9.33, 47.68], [-9.96, 13.57, 47.43], [-5.62, 16.25, 46.55], [-9.43, 10.86, 46.3], [-12.1, 10.54, 45.47], [-7.19, 14.01, 44.49], [-7.81, 16.63, 43.71], [-10.49, 12.83, 43.49], [-5.06, 17.02, 42.56], [-8.09, 12.76, 42.29], [-11.95, 10.77, 41.6], [-8.42, 15.77, 41.32], [-9.53, 10.71, 40.39], [-5.67, 16.16, 40.18], [-12.83, 9.53, 39.39], [-7.92, 12.99, 38.41], [-10.58, 12.69, 37.63], [-7.9, 16.5, 37.41], [-10.05, 9.98, 36.47], [-7.03, 14.25, 36.2], [-12.99, 9.29, 35.51], [-9.97, 13.55, 35.24], [-5.59, 16.3, 34.31], [-9.44, 10.85, 34.09], [-12.1, 10.54, 33.3], [-7.17, 13.81, 32.31], [5.27, 7.5, 31.23], [-10.43, 12.63, 31.19], [-4.44, 17.84, 30.54], [-8.03, 12.71, 30.09], [-11.62, 10.84, 29.42], [-8.49, 15.6, 28.92], [-9.44, 10.84, 27.95], [-5.73, 16.2, 27.78], [-12.82, 9.45, 26.9]], "largest_force_eV_per_A": 0.037}, "run_times": ["structure search with the learned potential PET-MAD and D3 (360 atoms): 1,103 s on 16 vCPUs (AMD EPYC).", "r²SCAN+rVV10 potentials and edges of a bulk crystal in our DFT code, 2 runs (20 to 40 atoms): 14 to 27 s each on 16 vCPUs (AMD EPYC).", "HSE06 band edges of a bulk crystal in our DFT code (40 atoms): 18 s on 60 vCPUs (AMD EPYC).", "HSE06 band edges of a bulk crystal in our DFT code (20 atoms): 43 s on 16 vCPUs (AMD EPYC).", "r²SCAN+rVV10 relaxation of a slab in our DFT code, 4 runs (360 atoms): 2,022 to 4,084 s each on 60 vCPUs (Intel Xeon).", "r²SCAN+rVV10 single point of a slab in our DFT code, 2 runs (360 atoms): 874 to 1,160 s each on 60 vCPUs (Intel Xeon).", "r²SCAN+rVV10 relaxation of a slab in our DFT code, 3 runs (160 to 200 atoms): 265 to 650 s each on 16 vCPUs (AMD EPYC, Intel Xeon).", "r²SCAN+rVV10 single point of a slab in our DFT code, 3 runs (160 to 200 atoms): 149 to 250 s each on 16 vCPUs (AMD EPYC, Intel Xeon)."]}